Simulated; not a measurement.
{"material": "P6₃/mmc Nb₂AlC(0001) on Fm-3m MgO(100)", "family": "metals on semiconductors and insulators", "design": {"substrate": "MgO", "film": "Nb2AlC", "fit": 1}, "method": "One abrupt interface between two stoichiometric slabs in vacuum, at 0 K, with the film strained to the substrate. Indices are on the axes of each space group's standard setting. Each crystal was relaxed beforehand in r²SCAN+rVV10 in VASP. The learned potential PET-MAD ranked its faces and endings, and with D3 chose the arrangement, and but for magnetic metals and some other magnets set the film's thinning and inner displacements and each slab's far face, which DFT holds as they are. r²SCAN+rVV10 in our DFT code (PAW, 480 eV, dipole correction) relaxed up to 6 Å on each side of the interface, and the same atoms of each slab alone, for up to three pairs of endings. The values are those of the pair with the highest work of separation less the cost of its two cuts, which is the potential's less what the bare slabs gain in DFT. Band edges are those of the unstrained bulk crystals in HSE06, plus any spin–orbit shift from r²SCAN in VASP, lined up by the atoms' potentials in each slab's middle, and followed to the interface along any field there.", "check_against_measurements": {"summary": "The barriers were compared with published measurements on 249 pairs, whatever face was measured and with a pair's two barriers related by its measured gap, and were 0.45 eV off for electrons and 0.53 for holes (root mean square), with the largest misses on wide gaps. Their differences between two substrates under one metal beat predicting none, though for electrons only narrowly without the gaps of over 5 eV, but those between two metals on one substrate didn't: they were 0.44 eV off against 0.38, though 70% of those measured at 0.2 eV or more had the right sign. The works were compared with those of 62 pairs, mostly from liquid drops on ceramics or glass and then raised by 28% (the median by which the solid metals' calculated surface energies exceed their liquids' measured surface tensions), and were 0.76 J/m² too high on average, most of all on nitrides, SiC and diamond, and their differences were worse than predicting none (1.04 against 0.54 J/m²). The dipole is unchecked. Where two metals' barriers were calculated to differ by 0.65 eV or more, the measured difference was typically a third of that, so a ranking of metals is the calculation's, and may not hold in real contacts. The 25 electron barriers that were calculated at 0.6 eV or less, with 1.5 eV or more for holes, were 0.5 eV too low on average. About a fifth of the library was added after this comparison: most of its magnets, ordered alloys and semimetals, every crystal of over 24 atoms, and those with Pr, Nd or a noble gas. Eleven electron barriers with those metals, seven of them Cr's, were then 0.77 eV off, or 0.43 without Cr on BN, which was 2.2 eV too low. Three more were stopped unfinished.", "properties": {"electron barrier": {"bar": "missed, with an error in a change of substrate of 0.63 eV, against a bar of 0.40 and 1.31 for predicting no change", "least_change_taken_as_resolved": "0.65 eV"}, "hole barrier": {"bar": "missed, with an error in a change of substrate of 0.80 eV, against a bar of 0.40 and 1.71 for predicting no change", "least_change_taken_as_resolved": "0.8 eV"}}, "failed": {"a barrier's change between two metals on one substrate": "an error of 0.44 eV, against a bar of 0.40 and 0.38 for predicting no change", "work of separation": "an error in a change of 1.04 J/m², against a bar of 0.45 and 0.54 for predicting no change"}}, "known_limit": "Against measurements of liquid metals on crystals with a gap, this method's works of separation did worse than predicting no change. They are those of ideal, clean faces, and can be many times the measured ones, above all on diamond, SiC and nitrides. Our DFT code often warns that a k-mesh, which is shifted off Γ, lacks the crystal's symmetry. For 107 bulk crystals with that warning, the HSE06 gaps were within 0.1 eV of VASP's. Its effect on the slabs is untested.", "warnings": ["Nothing tests how far the two crystals would react in time, or whether this interface could be grown. Other faces, endings or oxygen contents can give very different values."], "substrate": {"formula": "MgO", "space_group": "Fm-3m", "lattice_lengths_A": [4.185, 4.185, 4.185], "face": "(100)", "cells_in_the_ending": 1, "outer_planes_before_relaxing": "MgO, MgO at 2.1 Å", "on_the_relaxed_bare_face": "each element's outermost atom lies at a depth of 0.0 Å for O and 0.0 Å for Mg", "hse06_gap_eV": 6.69, "r2scan_rvv10_gap_without_spin_orbit_coupling_eV": 5.78, "spin_orbit_coupling_included": false, "bare_ionisation_energy_eV": 6.3, "bare_electron_affinity_eV": -0.39}, "film": {"formula": "Nb2AlC", "space_group": "P6_3/mmc", "lattice_lengths_A": [3.097, 3.097, 13.922], "face": "(0001)", "cells_in_the_ending": 1, "outer_planes_before_relaxing": "Nb, C at 1.3 Å, Nb at 2.5 Å", "on_the_relaxed_bare_face": "each element's outermost atom lies at a depth of 0.0 Å for Nb, 1.3 Å for C and 4.8 Å for Al", "note": "The lattice lengths are the unstrained crystal's, and the bare levels the strained film's.", "bare_work_function_eV": 4.95}, "fit": "8 cells of Nb₂AlC(0001) on 7 of MgO(100), with [11-20] along [011], in 61.3 Å² and 190 atoms; the film is strained by −3.5% and −4.4% in the plane and +2.8% along its normal", "values": {"electron_barrier_eV": 2.68, "hole_barrier_eV": 4.01, "work_of_separation_J_per_m2": 0.93, "shortest_distance_across_A": 2.56, "interface_dipole_eV": 2.67}, "standard_errors": {}, "definitions": {"electron_barrier_eV": "The substrate's conduction edge less the Fermi level.", "hole_barrier_eV": "The Fermi level less the substrate's valence edge.", "work_of_separation_J_per_m2": "The energy to part the interface into two relaxed slabs, with the film still strained.", "shortest_distance_across_A": "The shortest distance between an atom of the substrate and one of the film.", "interface_dipole_eV": "How far joining raises the film's levels against the substrate's, from where a common vacuum level puts them."}, "search": ["the learned potential PET-MAD, with D3's dispersion, relaxed 32 placings of 2 pairs of endings, and has a work of separation of 1.65 J/m² for this one", "MgO ends, before relaxing and in one cell of its face, in MgO, MgO at 2.1 Å", "Nb₂AlC ends, before relaxing and in one cell of its face, in Nb, C at 1.3 Å, Nb at 2.5 Å"], "other_endings": ["in the same DFT with Nb₂AlC ending in Al, Nb at 2.2 Å, which ranks 0.56 J/m² behind: electron barrier 2.54 eV, hole barrier 4.16 eV, dipole +2.08 eV and work of separation 0.46 J/m², with a bare work function of 4.22 eV for Nb₂AlC and Al–O nearest across (its joined cell's furthest atom, of O, moved 0.53 Å)"], "bonding": "shortest distance across 2.56 Å (Nb–O, the film's atom first); contacts within 1.17 times their covalent radii and 0.7 Å of both atoms' shortest: Nb–O 4.9 per nm² at 2.56–2.68 Å, Nb–Mg 22.8 per nm² at 2.93–3.34 Å", "structure": {"cell_A": [[2.959, 0.0, 0.0], [0.0, 20.713, 0.0], [0.0, 0.0, 44.8]], "symbols": "Mg O Mg O Mg O Mg O Mg O Mg O Mg O Mg O Mg O Mg O Mg O Mg O Mg O Mg O Mg O Mg O Mg O Mg O Mg O Mg O Mg O Mg O Mg O Mg O Mg O Mg O Mg O Mg O Mg O Mg O Mg O Mg O Mg O Mg O Mg O Mg O Mg O Mg O Mg O Mg O Mg O Mg O Mg O Mg O Mg O Mg O Mg O Mg O Mg O Mg O Mg O Mg O Mg O Mg O Mg O Mg O Mg O Mg O Mg O Mg O Mg O Mg O Mg O Al Nb C Nb Al Nb C Nb Al Nb C Nb Al Nb C Nb Al Nb C Nb Al Nb C Nb Al Nb C Nb Al Nb C Nb Al Nb C Nb Al Nb C Nb Al Nb C Nb Al Nb C Nb Al Nb C Nb Al Nb C Nb Al Nb C Nb Al Nb C Nb", "substrate_atoms": 126, "positions_from_the_learned_potential_A": [[2.96, 20.71, 6.67], [1.48, 1.48, 6.66], [1.48, 1.48, 8.76], [2.96, 20.71, 8.78], [2.96, 2.96, 10.85], [1.48, 1.48, 10.87], [1.48, 1.48, 12.95], [0.0, 2.96, 12.95], [0.0, 0.0, 15.05], [1.48, 1.48, 15.05], [1.48, 1.48, 17.14], [2.96, 0.0, 17.14], [2.95, 20.71, 19.24], [1.47, 1.49, 19.22], [1.45, 1.49, 21.33], [2.93, 20.71, 21.3], [2.96, 0.0, 23.46], [1.41, 1.51, 23.35], [2.96, 2.96, 6.67], [1.48, 4.44, 6.66], [1.48, 4.44, 8.76], [2.96, 2.96, 8.78], [2.96, 5.92, 10.85], [1.48, 4.44, 10.87], [1.48, 4.44, 12.95], [2.96, 5.92, 12.95], [0.0, 2.96, 15.05], [1.48, 4.44, 15.05], [1.48, 4.44, 17.14], [2.96, 2.96, 17.14], [2.96, 2.97, 19.24], [1.48, 4.46, 19.22], [1.49, 4.47, 21.34], [2.95, 3.01, 21.32], [2.9, 2.99, 23.47], [1.58, 4.56, 23.48], [2.96, 5.92, 6.67], [1.48, 7.4, 6.66], [1.48, 7.4, 8.76], [2.96, 5.92, 8.78], [2.96, 8.88, 10.85], [1.48, 7.4, 10.87], [1.48, 7.4, 12.95], [0.0, 8.88, 12.95], [2.96, 5.92, 15.05], [1.48, 7.4, 15.05], [1.48, 7.4, 17.14], [2.96, 5.92, 17.14], [0.0, 5.92, 19.24], [1.48, 7.41, 19.22], [1.48, 7.42, 21.32], [0.01, 5.95, 21.32], [0.06, 5.98, 23.45], [1.42, 7.49, 23.41], [2.96, 8.88, 6.67], [1.48, 10.36, 6.66], [1.48, 10.36, 8.76], [2.96, 8.88, 8.78], [2.96, 11.84, 10.85], [1.48, 10.36, 10.87], [1.48, 10.36, 12.95], [0.0, 11.84, 12.95], [0.0, 8.88, 15.05], [1.48, 10.36, 15.05], [1.48, 10.36, 17.14], [2.96, 8.88, 17.14], [0.0, 8.88, 19.22], [1.48, 10.36, 19.21], [1.5, 10.36, 21.3], [0.01, 8.9, 21.31], [0.01, 8.92, 23.43], [1.57, 10.36, 23.46], [2.96, 11.84, 6.67], [1.48, 13.32, 6.66], [1.48, 13.32, 8.76], [2.96, 11.84, 8.78], [2.96, 14.8, 10.85], [1.48, 13.32, 10.87], [1.48, 13.32, 12.95], [0.0, 14.8, 12.95], [0.0, 11.84, 15.05], [1.48, 13.32, 15.05], [1.48, 13.32, 17.14], [2.96, 11.84, 17.14], [0.01, 11.83, 19.22], [1.49, 13.31, 19.22], [1.49, 13.3, 21.32], [0.01, 11.81, 21.31], [0.02, 11.79, 23.42], [1.44, 13.23, 23.4], [2.96, 14.8, 6.67], [1.48, 16.27, 6.66], [1.48, 16.27, 8.76], [2.96, 14.79, 8.78], [2.96, 17.75, 10.85], [1.48, 16.27, 10.87], [1.48, 16.27, 12.95], [0.0, 17.75, 12.95], [0.0, 14.8, 15.05], [1.48, 16.27, 15.05], [1.48, 16.27, 17.14], [2.96, 14.8, 17.14], [0.01, 14.79, 19.24], [1.49, 16.26, 19.23], [1.5, 16.24, 21.35], [0.02, 14.76, 21.32], [0.07, 14.73, 23.46], [1.59, 16.15, 23.49], [2.96, 17.75, 6.67], [1.48, 19.23, 6.66], [1.48, 19.23, 8.76], [2.96, 17.75, 8.78], [2.96, 20.71, 10.85], [1.48, 19.23, 10.87], [1.48, 19.23, 12.95], [0.0, 20.71, 12.95], [0.0, 17.75, 15.05], [1.48, 19.23, 15.05], [1.48, 19.23, 17.14], [2.96, 17.75, 17.14], [0.0, 17.74, 19.25], [1.47, 19.22, 19.23], [1.46, 19.22, 21.34], [0.0, 17.7, 21.33], [2.92, 17.72, 23.48], [1.43, 19.21, 23.36], [0.45, 19.85, 38.14], [1.92, 20.7, 35.87], [0.44, 0.86, 34.59], [0.44, 19.85, 33.29], [1.92, 0.0, 31.01], [0.45, 19.84, 28.87], [0.44, 0.83, 27.6], [1.91, 20.7, 26.34], [1.93, 17.26, 38.14], [0.44, 18.11, 35.87], [1.92, 18.98, 34.59], [1.92, 17.26, 33.29], [0.44, 18.13, 31.01], [1.92, 17.23, 28.78], [1.94, 19.0, 27.59], [0.47, 18.22, 26.34], [0.45, 14.67, 38.14], [1.92, 15.53, 35.87], [0.44, 16.39, 34.59], [0.44, 14.67, 33.29], [1.92, 15.54, 31.01], [0.44, 14.66, 28.65], [0.41, 16.43, 27.42], [1.85, 15.71, 26.02], [1.93, 12.08, 38.14], [0.44, 12.94, 35.87], [1.92, 13.8, 34.59], [1.92, 12.08, 33.29], [0.44, 12.95, 31.01], [1.92, 12.08, 28.6], [1.94, 13.87, 27.28], [0.48, 13.05, 26.04], [0.45, 9.49, 38.14], [1.92, 10.35, 35.87], [0.44, 11.21, 34.59], [0.44, 9.49, 33.29], [1.92, 10.36, 31.01], [0.44, 9.49, 28.57], [0.41, 11.24, 27.24], [1.84, 10.37, 25.92], [1.93, 6.9, 38.14], [0.44, 7.76, 35.87], [1.92, 8.62, 34.59], [1.92, 6.9, 33.29], [0.44, 7.77, 31.01], [1.93, 6.9, 28.62], [1.95, 8.61, 27.22], [0.51, 7.65, 26.02], [0.45, 4.31, 38.14], [1.92, 5.17, 35.87], [0.44, 6.04, 34.59], [0.44, 4.31, 33.29], [1.92, 5.18, 31.01], [0.45, 4.34, 28.73], [0.42, 5.97, 27.31], [1.86, 5.0, 26.02], [1.93, 1.72, 38.14], [0.44, 2.58, 35.87], [1.92, 3.45, 34.59], [1.92, 1.72, 33.29], [0.44, 2.59, 31.01], [1.93, 1.74, 28.85], [1.95, 3.41, 27.48], [0.49, 2.46, 26.32]], "relaxed_positions_A": [[2.96, 20.71, 6.67], [1.48, 1.48, 6.66], [1.48, 1.48, 8.76], [2.96, 20.71, 8.78], [2.96, 2.96, 10.85], [1.48, 1.48, 10.87], [1.48, 1.48, 12.95], [0.0, 2.96, 12.95], [0.0, 0.0, 15.05], [1.48, 1.48, 15.05], [1.48, 1.48, 17.14], [2.96, 0.0, 17.14], [2.96, 20.71, 19.25], [1.48, 1.49, 19.24], [1.48, 1.49, 21.35], [2.96, 20.72, 21.33], [3.0, 0.02, 23.47], [1.47, 1.54, 23.41], [2.96, 2.96, 6.67], [1.48, 4.44, 6.66], [1.48, 4.44, 8.76], [2.96, 2.96, 8.78], [2.96, 5.92, 10.85], [1.48, 4.44, 10.87], [1.48, 4.44, 12.95], [2.96, 5.92, 12.95], [0.0, 2.96, 15.05], [1.48, 4.44, 15.05], [1.48, 4.44, 17.14], [2.96, 2.96, 17.14], [2.96, 2.96, 19.24], [1.48, 4.46, 19.24], [1.49, 4.47, 21.34], [2.97, 3.01, 21.33], [2.94, 3.03, 23.43], [1.53, 4.54, 23.44], [2.96, 5.92, 6.67], [1.48, 7.4, 6.66], [1.48, 7.4, 8.76], [2.96, 5.92, 8.78], [2.96, 8.88, 10.85], [1.48, 7.4, 10.87], [1.48, 7.4, 12.95], [0.0, 8.88, 12.95], [2.96, 5.92, 15.05], [1.48, 7.4, 15.05], [1.48, 7.4, 17.14], [2.96, 5.92, 17.14], [0.0, 5.93, 19.23], [1.49, 7.41, 19.24], [1.49, 7.42, 21.33], [0.01, 5.97, 21.34], [0.04, 5.95, 23.45], [1.45, 7.47, 23.52], [2.96, 8.88, 6.67], [1.48, 10.36, 6.66], [1.48, 10.36, 8.76], [2.96, 8.88, 8.78], [2.96, 11.84, 10.85], [1.48, 10.36, 10.87], [1.48, 10.36, 12.95], [0.0, 11.84, 12.95], [0.0, 8.88, 15.05], [1.48, 10.36, 15.05], [1.48, 10.36, 17.14], [2.96, 8.88, 17.14], [0.01, 8.88, 19.23], [1.49, 10.36, 19.24], [1.5, 10.36, 21.32], [0.01, 8.89, 21.34], [0.01, 8.93, 23.42], [1.53, 10.35, 23.44], [2.96, 11.84, 6.67], [1.48, 13.32, 6.66], [1.48, 13.32, 8.76], [2.96, 11.84, 8.78], [2.96, 14.8, 10.85], [1.48, 13.32, 10.87], [1.48, 13.32, 12.95], [0.0, 14.8, 12.95], [0.0, 11.84, 15.05], [1.48, 13.32, 15.05], [1.48, 13.32, 17.14], [2.96, 11.84, 17.14], [0.01, 11.84, 19.23], [1.49, 13.3, 19.24], [1.49, 13.3, 21.34], [0.02, 11.82, 21.35], [0.02, 11.77, 23.44], [1.47, 13.24, 23.53], [2.96, 14.8, 6.67], [1.48, 16.27, 6.66], [1.48, 16.27, 8.76], [2.96, 14.79, 8.78], [2.96, 17.75, 10.85], [1.48, 16.27, 10.87], [1.48, 16.27, 12.95], [0.0, 17.75, 12.95], [0.0, 14.8, 15.05], [1.48, 16.27, 15.05], [1.48, 16.27, 17.14], [2.96, 14.8, 17.14], [0.01, 14.79, 19.24], [1.49, 16.26, 19.25], [1.5, 16.25, 21.35], [0.02, 14.75, 21.35], [0.05, 14.75, 23.45], [1.55, 16.16, 23.47], [2.96, 17.75, 6.67], [1.48, 19.23, 6.66], [1.48, 19.23, 8.76], [2.96, 17.75, 8.78], [2.96, 20.71, 10.85], [1.48, 19.23, 10.87], [1.48, 19.23, 12.95], [0.0, 20.71, 12.95], [0.0, 17.75, 15.05], [1.48, 19.23, 15.05], [1.48, 19.23, 17.14], [2.96, 17.75, 17.14], [0.01, 17.75, 19.25], [1.48, 19.22, 19.25], [1.49, 19.23, 21.36], [0.01, 17.71, 21.36], [2.95, 17.71, 23.47], [1.48, 19.21, 23.42], [0.32, 19.82, 38.17], [1.79, 20.67, 35.89], [0.31, 0.83, 34.61], [0.31, 19.82, 33.31], [1.79, -0.03, 31.03], [0.31, 19.81, 28.87], [0.3, 0.8, 27.61], [1.77, 20.67, 26.33], [1.8, 17.23, 38.17], [0.31, 18.08, 35.89], [1.79, 18.95, 34.61], [1.79, 17.23, 33.31], [0.31, 18.1, 31.03], [1.78, 17.19, 28.78], [1.8, 18.98, 27.62], [0.32, 18.2, 26.38], [0.32, 14.64, 38.17], [1.79, 15.49, 35.89], [0.31, 16.36, 34.61], [0.31, 14.64, 33.31], [1.79, 15.51, 31.03], [0.31, 14.61, 28.66], [0.29, 16.38, 27.44], [1.74, 15.72, 26.03], [1.8, 12.05, 38.17], [0.31, 12.91, 35.89], [1.79, 13.77, 34.61], [1.79, 12.05, 33.31], [0.31, 12.92, 31.03], [1.78, 12.04, 28.62], [1.8, 13.84, 27.31], [0.33, 13.02, 26.07], [0.32, 9.46, 38.17], [1.79, 10.32, 35.89], [0.31, 11.18, 34.61], [0.31, 9.46, 33.31], [1.79, 10.33, 31.03], [0.31, 9.44, 28.59], [0.29, 11.19, 27.29], [1.76, 10.36, 25.99], [1.8, 6.87, 38.17], [0.31, 7.73, 35.89], [1.79, 8.59, 34.61], [1.79, 6.87, 33.31], [0.31, 7.74, 31.03], [1.79, 6.85, 28.64], [1.8, 8.57, 27.25], [0.35, 7.62, 26.05], [0.32, 4.28, 38.17], [1.79, 5.14, 35.89], [0.31, 6.01, 34.61], [0.31, 4.28, 33.31], [1.79, 5.15, 31.03], [0.32, 4.29, 28.75], [0.3, 5.93, 27.35], [1.76, 5.0, 26.07], [1.8, 1.69, 38.17], [0.31, 2.55, 35.89], [1.79, 3.42, 34.61], [1.79, 1.69, 33.31], [0.31, 2.56, 31.03], [1.79, 1.71, 28.85], [1.8, 3.38, 27.49], [0.34, 2.44, 26.32]], "largest_force_eV_per_A": 0.052}, "run_times": ["structure search with the learned potential PET-MAD and D3 (190 atoms): 229 s on 16 vCPUs (AMD EPYC).", "r²SCAN+rVV10 potentials and edges of a bulk crystal in our DFT code (2 atoms): 6 s on 16 vCPUs (Intel Xeon).", "HSE06 band edges of a bulk crystal in our DFT code (2 atoms): 4 s on 16 vCPUs (AMD EPYC).", "r²SCAN+rVV10 relaxation of a slab in our DFT code, 5 runs (64 to 190 atoms): 95 to 1,958 s each on 16 vCPUs (Intel Xeon).", "r²SCAN+rVV10 single point of a slab in our DFT code, 5 runs (64 to 190 atoms): 41 to 775 s each on 16 vCPUs (Intel Xeon)."]}